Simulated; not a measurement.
{"subject": "Diffusion of Ti along the Σ19 (331)[1-10] symmetric tilt boundary of Al (fcc)", "series": ["Solutes and the host's own atoms diffusing along the Σ19 (331)[1-10] symmetric tilt boundary of Al (fcc), in which the moving element changes", "Diffusion of Ti along grain boundaries of Al (fcc), in which the boundary changes", "Diffusion of Ti along the Σ19 (331)[1-10] symmetric tilt boundary of metals, in which the host changes"], "method": "Plane-wave PAW r²SCAN, at a cutoff of 360 eV, with no spin–orbit coupling, zero-point energy, tunnelling or entropy. The periodic cell has 150 sites and one defect, 9.4 Å from its images. Its size is fixed, as are the atoms at its second boundary, 14.2 Å away. The perfect crystal's cell has 108 sites, and meshes that are about as dense. The perfect crystal's lowest form was also relaxed in r²SCAN in a cell of 256 sites. That changes its lowest energy by -0.12 eV in r²SCAN, and the segregation energies count from there. PBEsol and RPBE take r²SCAN's change. The perfect crystal's barriers are still the smaller cell's. A learned potential proposed the defect's forms and the hops between them, some of several atoms at once, within about 4.5 Å of the boundary. An optimiser of ours then relaxed on r²SCAN's forces the forms that might be lowest, and the forms and saddles of the lowest routes, aiming at 0.03 eV/Å, on 4 k-points and with a Gaussian smearing of 0.25 eV. Those runs had no spin. It passed by those of the host's hops that the potential, corrected by the case's DFT results, put about 0.3 eV or more under their route's top. For some lesser hop it found only a path that stays under the route's top, and no saddle. Hops in which atoms pass from site to site in a ring round the cell were left out. Each relaxed hop was traced from end to end, in steps that move no atom by more than about 1 Å, so a short one may have no points but its ends and its top. No frequencies were calculated. Each energy is a single point on 22 k-points, with a search for lower electronic states, extrapolated from a smearing of 0.15 eV. There the program solves a few k-points and interpolates to the rest, and the search's trials take a coarser mesh. The other methods are such single points on r²SCAN's deciding structures, on 22 k-points, scaled to their own volume of Al: PBEsol (330 eV, lengths × 1.0048) and RPBE (330 eV, lengths × 1.0177). Lengths, charges and moments are r²SCAN's. A route is a chain of hops that carries Ti on without end, at least partly along the named direction, and its migration barrier is its highest point over that defect's lowest form. A guest and its vacancy or extra atom travel together, within about half the cell's width, so routes on which they part are left out. Each activation energy counts from the lowest state in its own cell, so where the boundary binds the mover it can have a higher one than the crystal and still carry more. An activation energy adds the cost of forming that defect from the lowest state of Ti in the same cell, with the host's atoms taken from or given to the perfect crystal.", "known_errors": "In random cases without a gap, a second search, twice as hard and on another potential, changed the easiest direction's value by 0.03 eV on average (2% of the mean value), and by over 0.1 eV in 4 of 32, and the other direction's by 0.02 eV on average (1% of the mean value), and by over 0.1 eV in 3 of 32. In tests, mostly of metals' grain boundaries, a new search in a cell of about twice the area changed the easiest direction's value by 0.15 eV on average (8% of the mean value), and by over 0.1 eV in 7 of 12, and the other direction's by 0.13 eV on average (6% of the mean value), and by over 0.1 eV in 3 of 11. One ordered boundary or interface at 0 K isn't a real one, which is more disordered and has many routes. Ti in Al still feels its images in these cells. ", "lab_check": "This sort missed its lab check, of activation energies in metals. Differences between guests in one metal were off by 0.41 eV, or 148% of their measured size. Differences between metals' self-diffusion were off by 0.50 eV, or 54% of their measured size. Most guests' measurements are of the triple product, which includes segregation, and were compared with the route's top over the guest in the perfect crystal. The median of three of our higher-energy boundaries stood for a polycrystal. Each was taken in its easiest direction, though a real polycrystal needs the harder ones too.", "clean_boundary": {"method": "r²SCAN", "crystal": "fcc", "sigma": 19, "disorientation_deg": 26.53, "energy_J_m2": 0.6, "excess_volume_A": 0.47, "work_of_separation_J_m2": 1.59, "roomiest_hole_radius_A": 2.24, "roomiest_hole_radius_in_the_bulk_A": 2.0, "repeat_in_coincidence_cells": 1, "found_by": "A search of 1,290 trials on interatomic potentials, ranked by the learned PET-MAD, varied the grains' slide, the boundary's number of atoms and its repeat, at the crystal's composition. r²SCAN relaxed the lowest candidates, and this is the lowest of those that ended soundly, or the simplest that ties with it. Another form lies within 3% of its energy."}, "doubts": ["Some of these results are doubtful; see the notes after them."], "in_the_perfect_crystal": [{"defect": "Ti on a site", "searched": {"PET-MAD": {"starts": 5, "forms": 1}, "r²SCAN": {"forms": 1}}, "forms": [{"form": "A", "Ti": {"neighbours_A": {"Al": [2.8, 2.8, 2.8, 2.8, 2.8, 2.8, 2.8, 2.8, 2.8, 2.8, 2.81, 2.81]}, "next_atom_beyond_those_A": 4.01, "Voronoi_volume_A3": 15.6, "from_the_nearest_Al_site_A": 0.0}, "over_the_lowest_form_eV": {"r²SCAN": 0.0}}], "lowest_form_over_the_lowest_state_of_Ti_here_eV": {"r²SCAN": 0.0, "PBEsol": 0.0, "RPBE": 0.0}}, {"defect": "Ti in place of Al, with one Al vacancy", "searched": {"PET-MAD": {"starts": 20, "forms": 5, "paths": 15}, "r²SCAN": {"forms": 4, "paths": 1}}, "forms": [{"form": "A", "Ti": {"neighbours_A": {"Al": [2.79, 2.79, 2.8, 2.8, 2.8, 2.8, 2.8, 2.8, 2.82, 2.82, 2.82, 2.82]}, "next_atom_beyond_those_A": 3.99, "Voronoi_volume_A3": 15.6, "from_the_nearest_Al_site_A": 0.03}, "emptiest_Al_site_before_it_was_emptied": {"neighbours_A": {"Al": [2.82, 2.82, 2.82, 2.82, 2.82, 2.82, 2.82, 2.82, 2.82, 2.82, 2.82, 2.82]}, "next_atom_beyond_those_A": 3.99, "Voronoi_volume_A3": 15.9}, "nearest_atom_to_that_site_now_A": 2.77, "Ti_to_that_A": 3.96, "over_the_lowest_form_eV": {"r²SCAN": 0.0}}, {"form": "B", "Ti": {"neighbours_A": {"Al": [2.79, 2.79, 2.79, 2.79, 2.79, 2.8, 2.8, 2.8, 2.8, 2.8, 2.8]}, "next_atom_beyond_those_A": 3.94, "Voronoi_volume_A3": 16.6, "from_the_nearest_Al_site_A": 0.0}, "emptiest_Al_site_before_it_was_emptied": {"neighbours_A": {"Al": [2.82, 2.82, 2.82, 2.82, 2.82, 2.82, 2.82, 2.82, 2.82, 2.82, 2.82, 2.82]}, "next_atom_beyond_those_A": 3.99, "Voronoi_volume_A3": 15.9}, "nearest_atom_to_that_site_now_A": 2.75, "Ti_to_that_A": 2.83, "over_the_lowest_form_eV": {"r²SCAN": 0.34}}], "lowest_form_over_the_lowest_state_of_Ti_here_eV": {"r²SCAN": 0.64, "PBEsol": 0.69, "RPBE": 0.57}, "main_hops": [{"hop": 1, "between_forms": ["B", "B"], "atoms_that_move_A": [["Ti", 2.83]], "Ti_at_the_top": {"neighbours_A": {"Al": [2.62, 2.62, 2.62, 2.62, 3.01, 3.01, 3.01, 3.02]}, "next_atom_beyond_those_A": 3.66, "Voronoi_volume_A3": 19.8}, "top_over_its_two_ends_eV": {"r²SCAN": [1.34, 1.34]}, "top_over_the_lowest_form_eV": {"r²SCAN": 1.68}}], "lowest_route_in_any_direction": {"hops_in_a_repeat": 4, "repeat_A": 2.83, "highest_hop": 1, "migration_barrier_eV": {"r²SCAN": 1.68, "PBEsol": 1.58, "RPBE": 1.48}}}, {"defect": "Ti as an interstitial, or on a site beside an interstitial Al atom", "not_calculated": "The learned potential put this defect's forms, and any routes that it found, over 1 eV above another's."}], "at_the_boundary": [{"defect": "Ti on a site", "searched": {"PET-MAD": {"starts": 21, "forms": 5}, "r²SCAN": {"forms": 3}}, "forms": [{"form": "A", "Ti": {"height_A": 2.99, "neighbours_A": {"Al": [2.75, 2.76, 2.78, 2.78, 2.8, 2.81, 2.81, 2.81, 2.81, 2.84, 2.85, 2.94]}, "next_atom_beyond_those_A": 3.97, "Voronoi_volume_A3": 15.7, "from_the_nearest_Al_site_A": 0.02}, "over_the_lowest_form_eV": {"r²SCAN": 0.0}}, {"form": "B", "Ti": {"height_A": 0.0, "neighbours_A": {"Al": [2.81, 2.81, 2.81, 2.82, 2.83, 2.83, 2.9, 2.9, 2.9, 2.91, 2.94, 2.94]}, "next_atom_beyond_those_A": 4.15, "Voronoi_volume_A3": 16.9, "from_the_nearest_Al_site_A": 0.16}, "over_the_lowest_form_eV": {"r²SCAN": 0.04}}], "lowest_form_over_the_lowest_state_of_Ti_here_eV": {"r²SCAN": 0.0, "PBEsol": 0.0, "RPBE": 0.0}}, {"defect": "Ti in place of Al, with one Al vacancy", "searched": {"PET-MAD": {"starts": 110, "forms": 104, "paths": 288}, "r²SCAN": {"forms": 26, "paths": 10, "further_tops_looked_at": 28}}, "forms": [{"form": "A", "Ti": {"height_A": 0.0, "neighbours_A": {"Al": [2.82, 2.82, 2.82, 2.82, 2.83, 2.83, 2.87, 2.87, 2.88, 2.88, 2.92, 2.93]}, "next_atom_beyond_those_A": 4.12, "Voronoi_volume_A3": 16.7, "from_the_nearest_Al_site_A": 0.15}, "emptiest_Al_site_before_it_was_emptied": {"height_A": 1.3, "neighbours_A": {"Al": [2.59, 2.72, 2.74, 2.74, 2.78, 2.78, 2.82, 2.82, 2.93, 2.93]}, "next_atom_beyond_those_A": 3.83, "Voronoi_volume_A3": 16.9}, "nearest_atom_to_that_site_now_A": 2.25, "Ti_to_that_A": 4.29, "over_the_lowest_form_eV": {"r²SCAN": 0.0}}, {"form": "B", "Ti": {"height_A": 2.95, "neighbours_A": {"Al": [2.75, 2.76, 2.78, 2.78, 2.8, 2.8, 2.82, 2.83, 2.83, 2.85, 2.85, 2.91]}, "next_atom_beyond_those_A": 3.95, "Voronoi_volume_A3": 15.7, "from_the_nearest_Al_site_A": 0.02}, "emptiest_Al_site_before_it_was_emptied": {"height_A": 1.3, "neighbours_A": {"Al": [2.59, 2.72, 2.74, 2.74, 2.78, 2.78, 2.82, 2.82, 2.93, 2.93]}, "next_atom_beyond_those_A": 3.83, "Voronoi_volume_A3": 16.9}, "nearest_atom_to_that_site_now_A": 1.39, "Ti_to_that_A": 6.19, "host_atoms_well_off_their_sites": 1, "over_the_lowest_form_eV": {"r²SCAN": 0.05}}, {"form": "C", "Ti": {"height_A": 2.95, "neighbours_A": {"Al": [2.75, 2.77, 2.77, 2.78, 2.8, 2.81, 2.82, 2.82, 2.84, 2.84, 2.85, 2.92]}, "next_atom_beyond_those_A": 3.98, "Voronoi_volume_A3": 15.8, "from_the_nearest_Al_site_A": 0.02}, "emptiest_Al_site_before_it_was_emptied": {"height_A": 1.3, "neighbours_A": {"Al": [2.59, 2.72, 2.74, 2.74, 2.78, 2.78, 2.82, 2.82, 2.93, 2.93]}, "next_atom_beyond_those_A": 3.83, "Voronoi_volume_A3": 16.9}, "nearest_atom_to_that_site_now_A": 1.45, "Ti_to_that_A": 6.22, "host_atoms_well_off_their_sites": 1, "over_the_lowest_form_eV": {"r²SCAN": 0.07}}, {"form": "D", "Ti": {"height_A": 1.85, "neighbours_A": {"Al": [2.77, 2.81, 2.81, 2.81, 2.82, 2.82, 2.83, 2.84, 2.87, 2.92, 2.92, 3.03]}, "next_atom_beyond_those_A": 3.86, "Voronoi_volume_A3": 16.4, "from_the_nearest_Al_site_A": 0.1}, "emptiest_Al_site_before_it_was_emptied": {"height_A": 1.3, "neighbours_A": {"Al": [2.59, 2.72, 2.74, 2.74, 2.78, 2.78, 2.82, 2.82, 2.93, 2.93]}, "next_atom_beyond_those_A": 3.83, "Voronoi_volume_A3": 16.9}, "nearest_atom_to_that_site_now_A": 2.19, "Ti_to_that_A": 4.18, "host_atoms_well_off_their_sites": 1, "over_the_lowest_form_eV": {"r²SCAN": 0.2}}, {"form": "E", "Ti": {"height_A": 2.96, "neighbours_A": {"Al": [2.72, 2.77, 2.78, 2.78, 2.79, 2.79, 2.8, 2.8, 2.81, 2.84, 2.9]}, "next_atom_beyond_those_A": 3.96, "Voronoi_volume_A3": 16.6, "from_the_nearest_Al_site_A": 0.04}, "emptiest_Al_site_before_it_was_emptied": {"height_A": 1.3, "neighbours_A": {"Al": [2.59, 2.72, 2.74, 2.74, 2.78, 2.78, 2.82, 2.82, 2.93, 2.93]}, "next_atom_beyond_those_A": 3.83, "Voronoi_volume_A3": 16.9}, "nearest_atom_to_that_site_now_A": 2.29, "Ti_to_that_A": 2.76, "over_the_lowest_form_eV": {"r²SCAN": 0.37}}, {"form": "F", "Ti": {"height_A": 1.95, "neighbours_A": {"Al": [2.78, 2.81, 2.82, 2.82, 2.82, 2.85, 2.86, 2.87, 2.89, 2.9]}, "next_atom_beyond_those_A": 3.55, "Voronoi_volume_A3": 18.6, "from_the_nearest_Al_site_A": 0.06}, "emptiest_Al_site_before_it_was_emptied": {"height_A": 2.97, "neighbours_A": {"Al": [2.74, 2.74, 2.8, 2.8, 2.82, 2.82, 2.82, 2.82, 2.83, 2.89, 2.89, 3.03]}, "next_atom_beyond_those_A": 3.94, "Voronoi_volume_A3": 16.0}, "nearest_atom_to_that_site_now_A": 2.46, "Ti_to_that_A": 2.77, "over_the_lowest_form_eV": {"r²SCAN": 0.69}}, {"form": "G", "Ti": {"height_A": 2.05, "neighbours_A": {"Al": [2.76, 2.77, 2.78, 2.79, 2.79, 2.8, 2.81, 2.82, 2.83, 2.83, 2.84]}, "next_atom_beyond_those_A": 3.86, "Voronoi_volume_A3": 16.4, "from_the_nearest_Al_site_A": 0.21}, "emptiest_Al_site_before_it_was_emptied": {"height_A": 0.0, "neighbours_A": {"Al": [2.82, 2.82, 2.89, 2.89, 2.89, 2.89, 2.93, 2.93, 2.93, 2.93, 3.03, 3.03]}, "next_atom_beyond_those_A": 4.14, "Voronoi_volume_A3": 17.8}, "nearest_atom_to_that_site_now_A": 1.89, "Ti_to_that_A": 3.02, "host_atoms_well_off_their_sites": 1, "over_the_lowest_form_eV": {"r²SCAN": 0.72}}, {"form": "H", "Ti": {"height_A": 1.15, "neighbours_A": {"Al": [2.62, 2.73, 2.76, 2.77, 2.77, 2.79, 2.83, 2.84, 2.85, 2.94, 3.0]}, "next_atom_beyond_those_A": 3.87, "Voronoi_volume_A3": 16.5, "from_the_nearest_Al_site_A": 0.51}, "emptiest_Al_site_before_it_was_emptied": {"height_A": 0.0, "neighbours_A": {"Al": [2.82, 2.82, 2.89, 2.89, 2.89, 2.89, 2.93, 2.93, 2.93, 2.93, 3.03, 3.03]}, "next_atom_beyond_those_A": 4.14, "Voronoi_volume_A3": 17.8}, "nearest_atom_to_that_site_now_A": 2.53, "Ti_to_that_A": 4.74, "over_the_lowest_form_eV": {"r²SCAN": 0.85}}, {"form": "I", "Ti": {"height_A": 1.35, "neighbours_A": {"Al": [2.66, 2.73, 2.77, 2.77, 2.81, 2.84, 2.9, 2.96, 2.96, 3.13]}, "next_atom_beyond_those_A": 3.43, "Voronoi_volume_A3": 18.6, "from_the_nearest_Al_site_A": 0.57}, "emptiest_Al_site_before_it_was_emptied": {"height_A": 2.97, "neighbours_A": {"Al": [2.74, 2.74, 2.8, 2.8, 2.82, 2.82, 2.82, 2.82, 2.83, 2.89, 2.89, 3.03]}, "next_atom_beyond_those_A": 3.94, "Voronoi_volume_A3": 16.0}, "nearest_atom_to_that_site_now_A": 2.31, "Ti_to_that_A": 2.31, "over_the_lowest_form_eV": {"r²SCAN": 1.1}}, {"form": "J", "Ti": {"height_A": 1.18, "neighbours_A": {"Al": [2.62, 2.73, 2.76, 2.8, 2.81, 2.84, 2.87, 2.92, 2.97, 3.1]}, "next_atom_beyond_those_A": 3.66, "Voronoi_volume_A3": 19.3, "from_the_nearest_Al_site_A": 0.56}, "emptiest_Al_site_before_it_was_emptied": {"height_A": 1.92, "neighbours_A": {"Al": [2.78, 2.78, 2.82, 2.82, 2.82, 2.82, 2.89, 2.89, 2.93, 2.95, 2.95]}, "next_atom_beyond_those_A": 3.84, "Voronoi_volume_A3": 17.7}, "nearest_atom_to_that_site_now_A": 2.49, "Ti_to_that_A": 2.49, "over_the_lowest_form_eV": {"r²SCAN": 1.11}}], "lowest_form_over_the_lowest_state_of_Ti_here_eV": {"r²SCAN": 0.51, "PBEsol": 0.48, "RPBE": 0.45}, "main_hops": [{"hop": 1, "between_forms": ["one that isn't listed", "H"], "atoms_that_move_A": [["Al", 2.42]], "Al_at_the_top": {"height_A": 0.73, "neighbours_A": {"Al": [2.6, 2.63, 2.72, 2.73, 2.79, 2.86, 2.92, 2.94]}, "next_atom_beyond_those_A": 3.37, "Voronoi_volume_A3": 18.6}, "top_over_the_lowest_form_eV": {"r²SCAN": 1.07}}, {"hop": 2, "between_forms": ["D", "J"], "atoms_that_move_A": [["Ti", 2.53], ["Al", 2.19], ["Al", 0.86]], "Ti_at_the_top": {"height_A": 1.12, "neighbours_A": {"Al": [2.65, 2.75, 2.79, 2.81, 2.83, 2.91, 2.93, 2.95, 3.2]}, "next_atom_beyond_those_A": 3.44, "Voronoi_volume_A3": 19.7}, "top_over_its_two_ends_eV": {"r²SCAN": [0.97, 0.06]}, "top_over_the_lowest_form_eV": {"r²SCAN": 1.17}}, {"hop": 3, "between_forms": ["H", "J"], "atoms_that_move_A": [["Al", 2.61]], "Al_at_the_top": {"height_A": 0.32, "neighbours_A": {"Al": [2.78, 2.79, 2.79, 2.91, 2.91, 2.92, 2.95, 3.21, 3.46]}, "next_atom_beyond_those_A": 3.49, "Voronoi_volume_A3": 21.1}, "top_over_its_two_ends_eV": {"r²SCAN": [0.33, 0.07]}, "top_over_the_lowest_form_eV": {"r²SCAN": 1.18}}, {"hop": 4, "between_forms": ["I", "E"], "atoms_that_move_A": [["Ti", 2.32]], "Ti_at_the_top": {"height_A": 1.91, "neighbours_A": {"Al": [2.62, 2.67, 2.67, 2.68, 2.83, 2.89, 2.93, 3.04, 3.14]}, "next_atom_beyond_those_A": 3.39, "Voronoi_volume_A3": 18.6}, "top_over_its_two_ends_eV": {"r²SCAN": [0.25, 0.98]}, "top_over_the_lowest_form_eV": {"r²SCAN": 1.35}}, {"hop": 5, "between_forms": ["G", "F"], "atoms_that_move_A": [["Al", 3.11], ["Al", 1.42]], "Al_at_the_top": {"height_A": 1.54, "neighbours_A": {"Al": [2.56, 2.64, 2.64, 2.83, 2.94, 3.07, 3.17], "Ti": [2.58]}, "next_atom_beyond_those_A": 3.28, "Voronoi_volume_A3": 19.1}, "top_over_its_two_ends_eV": {"r²SCAN": [0.77, 0.8]}, "top_over_the_lowest_form_eV": {"r²SCAN": 1.49}}], "lowest_route_along_[1-10]": {"hops_in_a_repeat": 10, "repeat_A": {"[1-10]": 2.82, "[11-6]": 0.0}, "highest_hop": 3, "migration_barrier_eV": {"r²SCAN": 1.18, "PBEsol": 1.14, "RPBE": 1.02}}, "lowest_route_along_[11-6]": {"hops_in_a_repeat": 15, "repeat_A": {"[1-10]": 1.41, "[11-6]": 6.16}, "highest_hop": 5, "migration_barrier_eV": {"r²SCAN": 1.49, "PBEsol": 1.29, "RPBE": 1.16}}}, {"defect": "Ti as an interstitial, or on a site beside an interstitial Al atom", "searched": {"PET-MAD": {"starts": 124, "forms": 32, "paths": 980}, "r²SCAN": {"forms": 13, "paths": 6, "further_tops_looked_at": 46}}, "forms": [{"form": "A", "Ti": {"height_A": 0.0, "neighbours_A": {"Al": [2.67, 2.8, 2.8, 2.81, 2.84, 2.84, 2.84, 2.9, 2.9, 3.0, 3.0, 3.2, 3.2]}, "next_atom_beyond_those_A": 4.15, "Voronoi_volume_A3": 16.6, "from_the_nearest_Al_site_A": 0.18}, "Al_atom_farthest_off_a_site": {"height_A": 0.0, "neighbours_A": {"Al": [2.5, 2.5, 2.55, 2.55, 2.8, 2.8, 2.94, 2.94, 3.0], "Ti": [2.67]}, "next_atom_beyond_those_A": 3.97, "Voronoi_volume_A3": 15.2, "from_the_nearest_Al_site_A": 2.12}, "Ti_to_that_A": 2.67, "host_atoms_well_off_their_sites": 1, "over_the_lowest_form_eV": {"r²SCAN": 0.0}}, {"form": "B", "Ti": {"height_A": 3.08, "neighbours_A": {"Al": [2.69, 2.75, 2.77, 2.78, 2.78, 2.79, 2.8, 2.8, 2.81, 2.82, 2.84, 2.95]}, "next_atom_beyond_those_A": 3.96, "Voronoi_volume_A3": 15.5, "from_the_nearest_Al_site_A": 0.13}, "Al_atom_farthest_off_a_site": {"height_A": 0.0, "neighbours_A": {"Al": [2.5, 2.5, 2.6, 2.6, 2.66, 2.79, 2.8, 2.84, 3.07, 3.14]}, "next_atom_beyond_those_A": 3.71, "Voronoi_volume_A3": 15.6, "from_the_nearest_Al_site_A": 2.04}, "Ti_to_that_A": 4.56, "host_atoms_well_off_their_sites": 1, "over_the_lowest_form_eV": {"r²SCAN": 0.06}}, {"form": "C", "Ti": {"height_A": 1.25, "neighbours_A": {"Al": [2.65, 2.73, 2.75, 2.76, 2.77, 2.79, 2.8, 2.8, 2.86, 2.86]}, "next_atom_beyond_those_A": 3.61, "Voronoi_volume_A3": 17.0, "from_the_nearest_Al_site_A": 0.18}, "Al_atom_farthest_off_a_site": {"height_A": 0.0, "neighbours_A": {"Al": [2.5, 2.51, 2.59, 2.62, 2.65, 2.81, 2.82, 2.88, 3.01, 3.11]}, "next_atom_beyond_those_A": 3.75, "Voronoi_volume_A3": 15.6, "from_the_nearest_Al_site_A": 2.04}, "Ti_to_that_A": 4.98, "host_atoms_well_off_their_sites": 1, "over_the_lowest_form_eV": {"r²SCAN": 0.69}}, {"form": "D", "Ti": {"height_A": 0.0, "neighbours_A": {"Al": [2.52, 2.52, 2.71, 2.72, 2.72, 2.72, 2.74, 2.74]}, "next_atom_beyond_those_A": 3.19, "Voronoi_volume_A3": 15.7, "from_the_nearest_Al_site_A": 1.97}, "over_the_lowest_form_eV": {"r²SCAN": 0.86}}, {"form": "E", "Ti": {"height_A": 0.27, "neighbours_A": {"Al": [2.58, 2.62, 2.66, 2.7, 2.7, 2.71, 2.91, 2.91, 2.92, 2.94, 2.95]}, "next_atom_beyond_those_A": 3.47, "Voronoi_volume_A3": 15.6, "from_the_nearest_Al_site_A": 1.91}, "host_atoms_well_off_their_sites": 3, "over_the_lowest_form_eV": {"r²SCAN": 0.95}}, {"form": "F", "Ti": {"height_A": 0.05, "neighbours_A": {"Al": [2.53, 2.62, 2.63, 2.64, 2.64, 2.65, 2.68]}, "next_atom_beyond_those_A": 2.99, "Voronoi_volume_A3": 16.0, "from_the_nearest_Al_site_A": 1.91}, "over_the_lowest_form_eV": {"r²SCAN": 0.96}}], "lowest_form_over_the_lowest_state_of_Ti_here_eV": {"r²SCAN": 0.43, "PBEsol": 0.35, "RPBE": 0.34}, "main_hops": [{"hop": 1, "between_forms": ["F", "D"], "atoms_that_move_A": [["Ti", 1.46]], "Ti_at_the_top": {"height_A": 0.05, "neighbours_A": {"Al": [2.53, 2.62, 2.63, 2.64, 2.64, 2.65, 2.68]}, "next_atom_beyond_those_A": 2.99, "Voronoi_volume_A3": 16.0}, "top": "Its higher end, as no barrier was found between the two.", "top_over_its_two_ends_eV": {"r²SCAN": [0.0, 0.11]}, "top_over_the_lowest_form_eV": {"r²SCAN": 0.96}}, {"hop": 2, "between_forms": ["F", "D"], "atoms_that_move_A": [["Ti", 1.42]], "Ti_at_the_top": {"height_A": 0.05, "neighbours_A": {"Al": [2.53, 2.62, 2.63, 2.64, 2.64, 2.65, 2.68]}, "next_atom_beyond_those_A": 2.99, "Voronoi_volume_A3": 16.0}, "top": "Its higher end, as no barrier was found between the two.", "top_over_its_two_ends_eV": {"r²SCAN": [0.0, 0.11]}, "top_over_the_lowest_form_eV": {"r²SCAN": 0.96}}, {"hop": 3, "between_forms": ["C", "E"], "atoms_that_move_A": [["Ti", 1.91], ["Al", 1.59], ["Al", 1.5], ["Al", 0.98]], "Ti_at_the_top": {"height_A": 0.68, "neighbours_A": {"Al": [2.58, 2.61, 2.71, 2.75, 2.83, 2.93, 2.97, 3.01, 3.09, 3.17, 3.23]}, "next_atom_beyond_those_A": 3.5, "Voronoi_volume_A3": 17.6}, "top_over_its_two_ends_eV": {"r²SCAN": [0.65, 0.39]}, "top_over_the_lowest_form_eV": {"r²SCAN": 1.34}}], "lowest_route_along_[1-10]": {"hops_in_a_repeat": 2, "repeat_A": {"[1-10]": 2.82, "[11-6]": 0.0}, "highest_hop": 2, "migration_barrier_eV": {"r²SCAN": 0.96, "PBEsol": 0.8, "RPBE": 0.77}}, "lowest_route_along_[11-6]": {"hops_in_a_repeat": 7, "repeat_A": {"[1-10]": 1.41, "[11-6]": 6.16}, "highest_hop": 3, "migration_barrier_eV": {"r²SCAN": 1.34, "PBEsol": 1.18, "RPBE": 1.11}}}], "result": {"in the perfect crystal": {"carried_in_r²SCAN_by": "Ti in place of Al, with one Al vacancy", "activation_energy_eV": {"r²SCAN": 2.32, "PBEsol": 2.26, "RPBE": 2.06}}, "along [1-10]": {"carried_in_r²SCAN_by": "Ti as an interstitial, or on a site beside an interstitial Al atom", "activation_energy_eV": {"r²SCAN": 1.39, "PBEsol": 1.15, "RPBE": 1.11}}, "along [11-6]": {"carried_in_r²SCAN_by": "Ti as an interstitial, or on a site beside an interstitial Al atom", "activation_energy_eV": {"r²SCAN": 1.77, "PBEsol": 1.53, "RPBE": 1.45}}, "segregation_energy_eV_negative_if_bound": {"r²SCAN": -0.08, "PBEsol": -0.03, "RPBE": -0.03}, "easiest_top_over_the_lowest_state_in_the_perfect_crystal_eV": {"r²SCAN": 1.31, "PBEsol": 1.12, "RPBE": 1.08}, "easiest_direction_less_the_perfect_crystal_eV": {"r²SCAN": -0.93, "PBEsol": -1.11, "RPBE": -0.95}, "agreement": "The methods agree on the sign. In r²SCAN, PBEsol and RPBE the activation energy is lower along the boundary. They span 0.18 eV, or 16% of the largest.", "with_the_segregation_energy_counted": {"about": "That difference plus the segregation energy is the change in the activation energy of the flux of Ti, while it's dilute and in equilibrium with the perfect crystal. A strongly bound one soon fills its sites, and then gains less.", "easiest_direction_less_the_perfect_crystal_eV": {"r²SCAN": -1.01, "PBEsol": -1.15, "RPBE": -0.98}, "agreement": "The methods agree on the sign. In r²SCAN, PBEsol and RPBE that flux has a lower activation energy along the boundary. They span 0.17 eV, or 15% of the largest."}, "log10_rates": {"about": "The common logarithm of (kT/h) exp(−E/kT), per second, with that activation energy as E. The prefactor is assumed, and entropies and correlation are left out, so it may be off by a few powers of ten.", "at_100_C": {"easiest direction": {"r²SCAN": -5.9, "PBEsol": -2.6, "RPBE": -2.1, "spread": 3.8}, "perfect crystal": {"r²SCAN": -18.4, "PBEsol": -17.6, "RPBE": -14.9, "spread": 3.5}}, "at_400_C": {"easiest direction": {"r²SCAN": 2.7, "PBEsol": 4.5, "RPBE": 4.8, "spread": 2.1}, "perfect crystal": {"r²SCAN": -4.2, "PBEsol": -3.8, "RPBE": -2.3, "spread": 1.9}}}}, "structures": {"of": "Ti as an interstitial, or on a site beside an interstitial Al atom, at the boundary, relaxed in r²SCAN", "cell_A": [[7.0616, -6.1562, 0.0], [7.0616, 6.1562, 0.0], [0.0, 0.0, 28.4413]], "boundary_at_z_A": 14.22, "symbols": "Al Al Al Al Al Al Al Al Al Al Al Al Al Al Al Al Al Al Al Al Al Al Al Al Al Al Al Al Al Al Al Al Al Al Al Al Al Al Al Al Al Al Al Al Al Al Al Al Al Al Al Al Al Al Al Al Al Al Al Al Al Al Al Al Al Al Al Al Al Al Al Al Al Al Al Al Al Al Al Al Al Al Al Al Al Al Al Al Al Al Al Al Al Al Al Al Al Al Al Al Al Al Al Al Al Al Al Al Al Al Al Al Al Al Al Al Al Al Al Al Al Al Al Al Al Al Al Al Al Al Al Al Al Al Al Al Al Al Al Al Al Al Al Al Al Al Al Al Al Al Ti", "lowest_form_A": [[1.41, 4.58, 0.0], [1.41, 0.63, 1.3], [0.0, 2.94, 1.92], [0.0, 2.94, 26.52], [1.41, 0.63, 27.14], [4.24, 4.58, 0.0], [4.24, 0.63, 1.3], [2.82, 2.94, 1.92], [2.82, 2.94, 26.52], [4.24, 0.63, 27.14], [7.06, 4.58, 0.0], [7.06, 0.63, 1.3], [5.65, 2.94, 1.92], [5.65, 2.94, 26.52], [7.06, 0.63, 27.14], [9.89, 4.58, 0.0], [9.89, 0.63, 1.3], [8.47, 2.94, 1.92], [8.47, 2.94, 26.52], [9.89, 0.63, 27.14], [12.71, 4.58, 0.0], [12.71, 0.63, 1.3], [11.3, 2.94, 1.92], [11.3, 2.94, 26.52], [12.71, 0.63, 27.14], [1.41, 5.14, 2.96], [1.42, 1.31, 3.92], [0.0, 3.56, 4.77], [1.42, 5.83, 5.69], [1.42, 1.95, 6.64], [0.02, 4.21, 7.53], [0.02, 0.32, 8.45], [1.43, 2.6, 9.44], [0.03, 4.85, 10.29], [0.06, 0.98, 11.25], [1.36, 3.24, 12.42], [0.15, 5.85, 12.88], [0.15, 5.85, 15.56], [1.36, 3.24, 16.03], [0.06, 0.98, 17.19], [0.03, 4.85, 18.15], [1.43, 2.6, 19.0], [0.02, 0.32, 20.0], [0.02, 4.21, 20.91], [1.42, 1.95, 21.8], [1.42, 5.83, 22.75], [0.0, 3.56, 23.67], [1.42, 1.31, 24.52], [1.41, 5.14, 25.48], [4.23, 5.14, 2.96], [4.24, 1.31, 3.92], [2.83, 3.55, 4.77], [4.24, 5.83, 5.69], [4.25, 1.95, 6.64], [2.83, 4.2, 7.52], [2.84, 0.35, 8.46], [4.25, 2.62, 9.38], [2.82, 4.83, 10.26], [2.86, 1.04, 11.22], [4.23, 3.24, 12.27], [2.87, 5.58, 12.9], [2.86, 1.56, 14.22], [2.87, 5.58, 15.54], [4.23, 3.24, 16.17], [2.86, 1.04, 17.22], [2.82, 4.83, 18.18], [4.25, 2.62, 19.06], [2.84, 0.35, 19.98], [2.83, 4.2, 20.92], [4.25, 1.95, 21.8], [4.24, 5.83, 22.75], [2.83, 3.55, 23.67], [4.24, 1.31, 24.52], [4.23, 5.14, 25.48], [7.06, 5.14, 2.96], [7.06, 1.32, 3.91], [5.65, 3.56, 4.77], [7.07, 5.83, 5.7], [7.07, 1.96, 6.63], [5.66, 4.22, 7.52], [5.68, 0.34, 8.46], [7.08, 2.63, 9.38], [5.68, 4.86, 10.26], [5.66, 1.05, 11.18], [7.08, 3.21, 12.23], [5.67, 5.54, 12.9], [5.67, 1.72, 14.22], [5.67, 5.54, 15.54], [7.08, 3.22, 16.21], [5.66, 1.05, 17.26], [5.68, 4.86, 18.18], [7.08, 2.63, 19.07], [5.68, 0.34, 19.98], [5.66, 4.22, 20.92], [7.07, 1.96, 21.81], [7.07, 5.83, 22.74], [5.66, 3.56, 23.67], [7.06, 1.32, 24.53], [7.06, 5.14, 25.48], [9.89, 5.14, 2.96], [9.89, 1.31, 3.91], [8.48, 3.56, 4.77], [9.89, 5.84, 5.7], [9.9, 1.95, 6.63], [8.49, 4.22, 7.51], [8.49, 0.33, 8.44], [9.92, 2.63, 9.35], [8.5, 4.87, 10.26], [8.54, 1.07, 11.11], [9.92, 3.22, 12.2], [8.56, 5.51, 12.91], [8.56, 1.77, 14.22], [8.56, 5.51, 15.54], [9.92, 3.22, 16.24], [8.54, 1.07, 17.33], [8.5, 4.87, 18.19], [9.92, 2.63, 19.09], [8.49, 0.33, 20.0], [8.49, 4.22, 20.93], [9.9, 1.95, 21.81], [9.89, 5.84, 22.74], [8.48, 3.56, 23.67], [9.89, 1.31, 24.53], [9.89, 5.14, 25.48], [12.71, 5.14, 2.96], [12.71, 1.31, 3.91], [11.3, 3.56, 4.76], [12.72, 5.83, 5.69], [12.72, 1.95, 6.61], [11.32, 4.22, 7.5], [11.31, 0.31, 8.43], [12.74, 2.57, 9.31], [11.32, 4.88, 10.22], [11.3, 0.95, 11.12], [12.66, 3.09, 11.94], [11.39, 5.52, 12.89], [11.35, 1.61, 14.22], [11.39, 5.52, 15.55], [12.66, 3.09, 16.5], [11.3, 0.95, 17.32], [11.32, 4.88, 18.22], [12.74, 2.57, 19.13], [11.31, 0.31, 20.02], [11.32, 4.22, 20.94], [12.72, 1.95, 21.83], [12.72, 5.83, 22.75], [11.3, 3.56, 23.68], [12.71, 1.31, 24.53], [12.71, 5.14, 25.48], [-0.86, 3.93, 14.22], [0.03, 1.41, 14.22]], "top_of_the_easiest_route_A": [[1.41, 4.58, 0.0], [1.41, 0.63, 1.3], [0.0, 2.94, 1.92], [0.0, 2.94, 26.52], [1.41, 0.63, 27.14], [4.24, 4.58, 0.0], [4.24, 0.63, 1.3], [2.82, 2.94, 1.92], [2.82, 2.94, 26.52], [4.24, 0.63, 27.14], [7.06, 4.58, 0.0], [7.06, 0.63, 1.3], [5.65, 2.94, 1.92], [5.65, 2.94, 26.52], [7.06, 0.63, 27.14], [9.89, 4.58, 0.0], [9.89, 0.63, 1.3], [8.47, 2.94, 1.92], [8.47, 2.94, 26.52], [9.89, 0.63, 27.14], [12.71, 4.58, 0.0], [12.71, 0.63, 1.3], [11.3, 2.94, 1.92], [11.3, 2.94, 26.52], [12.71, 0.63, 27.14], [1.42, 5.12, 2.96], [1.43, 1.27, 3.91], [0.02, 3.51, 4.76], [1.45, 5.76, 5.7], [1.45, 1.87, 6.61], [0.06, 4.13, 7.51], [0.06, 0.22, 8.44], [1.5, 2.47, 9.34], [0.09, 4.72, 10.26], [0.1, 0.83, 11.17], [1.5, 3.01, 12.02], [0.29, 5.24, 12.98], [0.25, 1.94, 14.36], [-0.08, 5.74, 15.49], [1.32, 3.48, 16.44], [0.0, 1.14, 17.24], [-0.04, 5.02, 18.2], [1.4, 2.72, 19.09], [-0.0, 0.45, 19.99], [-0.01, 4.31, 20.92], [1.4, 2.03, 21.82], [1.4, 5.89, 22.75], [-0.01, 3.61, 23.67], [1.4, 1.35, 24.53], [1.4, 5.16, 25.49], [4.25, 5.13, 2.96], [4.26, 1.27, 3.92], [2.85, 3.51, 4.76], [4.27, 5.76, 5.69], [4.28, 1.87, 6.63], [2.88, 4.11, 7.51], [2.89, 0.21, 8.41], [4.29, 2.47, 9.37], [2.89, 4.78, 10.22], [2.92, 0.74, 11.12], [4.29, 3.12, 12.07], [2.99, 5.73, 12.91], [2.86, 1.0, 13.86], [2.8, 5.8, 15.56], [4.28, 3.47, 16.46], [2.8, 1.2, 17.1], [2.81, 5.04, 18.27], [4.21, 2.71, 19.1], [2.81, 0.44, 19.97], [2.81, 4.3, 20.94], [4.22, 2.03, 21.82], [4.22, 5.9, 22.74], [2.81, 3.61, 23.68], [4.23, 1.34, 24.53], [4.23, 5.16, 25.48], [7.07, 5.12, 2.96], [7.08, 1.27, 3.92], [5.67, 3.5, 4.76], [7.1, 5.76, 5.69], [7.1, 1.87, 6.63], [5.69, 4.12, 7.52], [5.71, 0.23, 8.46], [7.11, 2.48, 9.37], [5.71, 4.73, 10.24], [5.73, 0.84, 11.24], [7.07, 3.05, 12.19], [5.72, 5.4, 12.93], [5.43, 1.95, 14.37], [5.65, 5.7, 15.51], [7.07, 3.35, 16.24], [5.61, 1.14, 17.27], [5.66, 5.01, 18.2], [7.04, 2.74, 19.07], [5.62, 0.45, 20.0], [5.63, 4.31, 20.92], [7.04, 2.04, 21.82], [7.05, 5.89, 22.74], [5.64, 3.61, 23.67], [7.05, 1.35, 24.53], [7.05, 5.16, 25.48], [9.9, 5.12, 2.96], [9.91, 1.27, 3.92], [8.5, 3.5, 4.76], [9.92, 5.76, 5.68], [9.93, 1.87, 6.63], [8.52, 4.12, 7.5], [8.52, 0.23, 8.45], [9.95, 2.49, 9.38], [8.54, 4.69, 10.22], [8.52, 0.9, 11.2], [9.99, 3.07, 12.22], [8.48, 5.23, 12.87], [8.42, 1.71, 14.22], [8.42, 5.61, 15.51], [9.87, 3.3, 16.15], [8.44, 1.15, 17.25], [8.48, 4.98, 18.17], [9.87, 2.72, 19.05], [8.44, 0.46, 20.0], [8.46, 4.31, 20.92], [9.87, 2.03, 21.81], [9.87, 5.9, 22.74], [8.46, 3.61, 23.67], [9.88, 1.35, 24.53], [9.88, 5.16, 25.48], [12.72, 5.12, 2.96], [12.73, 1.27, 3.91], [11.32, 3.51, 4.76], [12.75, 5.76, 5.7], [12.76, 1.87, 6.62], [11.35, 4.12, 7.51], [11.36, 0.23, 8.43], [12.8, 2.49, 9.35], [11.39, 4.69, 10.25], [11.43, 0.9, 11.14], [12.85, 3.02, 12.17], [11.58, 5.27, 12.94], [11.43, 1.73, 14.26], [11.3, 5.6, 15.57], [12.68, 3.36, 16.24], [11.31, 1.15, 17.25], [11.26, 4.97, 18.2], [12.7, 2.73, 19.06], [11.3, 0.45, 20.0], [11.28, 4.31, 20.92], [12.7, 2.04, 21.81], [12.7, 5.9, 22.75], [11.29, 3.61, 23.67], [12.7, 1.35, 24.53], [12.7, 5.16, 25.48], [9.87, -2.66, 14.27]]}, "notes_on_the_results": {"doubts": ["For Ti in place of Al, with one Al vacancy, at the boundary: at its highest point along [1-10] the two sides have sheared by 0.6 Å, which one defect couldn't do to a wide boundary, so that barrier may depend on the cell's width.", "For Ti as an interstitial, or on a site beside an interstitial Al atom, at the boundary: at its highest point along [11-6] the two sides have sheared by 0.5 Å, which one defect couldn't do to a wide boundary, so that barrier may depend on the cell's width."]}, "run_times": ["search for forms and paths on the learned potential PET-MAD, 31 runs (107 to 151 atoms): 2 to 4,592 s each on 8 vCPUs (AMD EPYC, Intel Xeon).", "search for forms and paths on the learned potential PET-MAD, 2 runs (149 to 151 atoms): 1,563 to 5,576 s each on 16 vCPUs (Intel Xeon).", "force constants on the learned potential PET-MAD, from which DFT's optimiser starts, 23 runs (149 to 151 atoms): 47 to 354 s each on 8 vCPUs (AMD EPYC, Intel Xeon).", "r²SCAN relaxations of forms, paths and saddles in the DFT code, 36 runs (149 to 151 atoms): 8 to 311 s each on one H100.", "r²SCAN single point, with a search for lower electronic states, in the DFT code, 30 runs (107 to 256 atoms): 18 to 30 s each on one H100.", "r²SCAN single point, with a search for lower electronic states, in the DFT code, 2 runs (150 atoms): 224 to 430 s each on 16 vCPUs (Intel Xeon 6975P-C, Intel Xeon Platinum 8488C).", "PBEsol stresses of the perfect crystal, for its lattice, in the DFT code (1 atoms): 4 s on 16 vCPUs (AMD EPYC).", "PBEsol single point, with a search for lower electronic states, in the DFT code, 15 runs (107 to 151 atoms): 10 to 23 s each on one H100.", "RPBE stresses of the perfect crystal, for its lattice, in the DFT code (1 atoms): 4 s on 16 vCPUs (AMD EPYC).", "RPBE single point, with a search for lower electronic states, in the DFT code, 15 runs (107 to 151 atoms): 11 to 25 s each on one H100.", "r²SCAN relaxations of forms, paths and saddles in the DFT code, 5 runs (107 to 108 atoms): 82 to 224 s each on 8 vCPUs (AMD EPYC, Intel Xeon).", "PBEsol single point, with a search for lower electronic states, in the DFT code (108 atoms): 85 s on 16 vCPUs (Intel Xeon).", "RPBE single point, with a search for lower electronic states, in the DFT code (108 atoms): 46 s on 16 vCPUs (AMD EPYC).", "r²SCAN single point, with a search for lower electronic states, in the DFT code (108 atoms): 119 s on 8 vCPUs (AMD EPYC).", "r²SCAN relaxation, 2 runs (108 to 256 atoms): 21 to 147 s each on 8 vCPUs (AMD EPYC, Intel Xeon)."]}